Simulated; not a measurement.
{"material": "Fm-3m CoSi₂(111) on P6₃/mmc Zr₂N₂S(0001)", "family": "metals on semiconductors and insulators", "design": {"substrate": "Zr2N2S", "film": "CoSi2", "fit": 1}, "method": "One abrupt interface between two stoichiometric slabs in vacuum, at 0 K, with the film strained to the substrate. Indices are on the axes of each space group's standard setting. Each crystal was relaxed beforehand in r²SCAN+rVV10 in VASP. The learned potential PET-MAD ranked its faces and endings, and with D3 chose the arrangement, and but for magnetic metals and some other magnets set the film's thinning and inner displacements and each slab's far face, which DFT holds as they are. r²SCAN+rVV10 in our DFT code (PAW, 480 eV, dipole correction) relaxed up to 6 Å on each side of the interface, and the same atoms of each slab alone, for up to three pairs of endings. The values are those of the pair with the highest work of separation less the cost of its two cuts, which is the potential's less what the bare slabs gain in DFT. Band edges are those of the unstrained bulk crystals in HSE06, plus any spin–orbit shift from r²SCAN in VASP, lined up by the atoms' potentials in each slab's middle, and followed to the interface along any field there.", "check_against_measurements": {"summary": "The barriers were compared with published measurements on 249 pairs, whatever face was measured and with a pair's two barriers related by its measured gap, and were 0.45 eV off for electrons and 0.53 for holes (root mean square), with the largest misses on wide gaps. Their differences between two substrates under one metal beat predicting none, though for electrons only narrowly without the gaps of over 5 eV, but those between two metals on one substrate didn't: they were 0.44 eV off against 0.38, though 70% of those measured at 0.2 eV or more had the right sign. The works were compared with those of 62 pairs, mostly from liquid drops on ceramics or glass and then raised by 28% (the median by which the solid metals' calculated surface energies exceed their liquids' measured surface tensions), and were 0.76 J/m² too high on average, most of all on nitrides, SiC and diamond, and their differences were worse than predicting none (1.04 against 0.54 J/m²). The dipole is unchecked. Where two metals' barriers were calculated to differ by 0.65 eV or more, the measured difference was typically a third of that, so a ranking of metals is the calculation's, and may not hold in real contacts. The 25 electron barriers that were calculated at 0.6 eV or less, with 1.5 eV or more for holes, were 0.5 eV too low on average. About a fifth of the library was added after this comparison: most of its magnets, ordered alloys and semimetals, every crystal of over 24 atoms, and those with Pr, Nd or a noble gas. Eleven electron barriers with those metals, seven of them Cr's, were then 0.77 eV off, or 0.43 without Cr on BN, which was 2.2 eV too low. Three more were stopped unfinished.", "properties": {"electron barrier": {"bar": "missed, with an error in a change of substrate of 0.63 eV, against a bar of 0.40 and 1.31 for predicting no change", "least_change_taken_as_resolved": "0.65 eV"}, "hole barrier": {"bar": "missed, with an error in a change of substrate of 0.80 eV, against a bar of 0.40 and 1.71 for predicting no change", "least_change_taken_as_resolved": "0.8 eV"}}, "failed": {"a barrier's change between two metals on one substrate": "an error of 0.44 eV, against a bar of 0.40 and 0.38 for predicting no change", "work of separation": "an error in a change of 1.04 J/m², against a bar of 0.45 and 0.54 for predicting no change"}}, "known_limit": "Against measurements of liquid metals on crystals with a gap, this method's works of separation did worse than predicting no change. They are those of ideal, clean faces, and can be many times the measured ones, above all on diamond, SiC and nitrides.", "warnings": ["Nothing tests how far the two crystals would react in time, or whether this interface could be grown. Other faces, endings or oxygen contents can give very different values."], "caution": "Some of these results are doubtful; see the notes after them.", "substrate": {"formula": "Zr2N2S", "space_group": "P6_3/mmc", "lattice_lengths_A": [3.612, 3.612, 12.842], "face": "(0001)", "cells_in_the_ending": 1, "outer_planes_before_relaxing": "N, Zr at 0.4 Å, S at 2.3 Å", "on_the_relaxed_bare_face": "each element's outermost atom lies at a depth of 0.0 Å for N, 0.5 Å for Zr and 2.4 Å for S", "hse06_gap_eV": 1.43, "r2scan_rvv10_gap_without_spin_orbit_coupling_eV": 0.88, "spin_orbit_coupling_included": true, "bare_ionisation_energy_eV": 5.74, "bare_electron_affinity_eV": 4.31}, "film": {"formula": "CoSi2", "space_group": "Fm-3m", "lattice_lengths_A": [5.308, 5.308, 5.308], "face": "(111)", "cells_in_the_ending": 1, "outer_planes_before_relaxing": "Si, Co at 0.8 Å, Si at 1.5 Å", "on_the_relaxed_bare_face": "each element's outermost atom lies at a depth of 0.0 Å for Si and 0.8 Å for Co", "note": "The lattice lengths are the unstrained crystal's, and the bare levels the strained film's.", "bare_work_function_eV": 5.11}, "fit": "1 cell of CoSi₂(111) on 1 of Zr₂N₂S(0001), with [1-10] along [11-20], in 11.3 Å² and 32 atoms; the film is strained by −3.8% and −3.8% in the plane and +3.4% along its normal", "values": {"electron_barrier_eV": 0.04, "hole_barrier_eV": 1.39, "work_of_separation_J_per_m2": 2.81, "shortest_distance_across_A": 1.8, "interface_dipole_eV": 0.76}, "standard_errors": {"electron_barrier_eV": 0.2, "hole_barrier_eV": 0.2, "interface_dipole_eV": 0.2}, "definitions": {"electron_barrier_eV": "The substrate's conduction edge less the Fermi level.", "hole_barrier_eV": "The Fermi level less the substrate's valence edge.", "work_of_separation_J_per_m2": "The energy to part the interface into two relaxed slabs, with the film still strained.", "shortest_distance_across_A": "The shortest distance between an atom of the substrate and one of the film.", "interface_dipole_eV": "How far joining raises the film's levels against the substrate's, from where a common vacuum level puts them.", "standard_errors": "Rough allowances for tied endings, a field in a slab, charge in r²SCAN's bands or a semimetal's gap on the k-mesh. They aren't statistical, and leave out the method's own error."}, "search": ["the learned potential PET-MAD, with D3's dispersion, relaxed 32 placings, and has a work of separation of 3.01 J/m² for this one", "Zr₂N₂S ends, before relaxing and in one cell of its face, in N, Zr at 0.4 Å, S at 2.3 Å", "CoSi₂ ends, before relaxing and in one cell of its face, in Si, Co at 0.8 Å, Si at 1.5 Å"], "other_endings": [], "bonding": "shortest distance across 1.80 Å (Si–N, the film's atom first); contacts within 1.17 times their covalent radii and 0.7 Å of both atoms' shortest: Si–N 8.9 per nm² at 1.80 Å, Co–Zr 8.9 per nm² at 2.98 Å", "structure": {"cell_A": [[3.612, 0.0, 0.0], [-1.806, 3.128, 0.0], [0.0, 0.0, 50.4]], "symbols": "N Zr S Zr N N Zr S Zr N N Zr S Zr N N Zr S Zr N Si Co Si Si Co Si Si Co Si Si Co Si", "substrate_atoms": 20, "positions_from_the_learned_potential_A": [[1.81, 1.05, 6.87], [0.0, 2.09, 7.41], [0.0, 0.0, 9.29], [-0.0, 2.09, 11.18], [1.81, 1.04, 11.62], [0.0, 2.09, 13.36], [1.81, 1.04, 13.8], [0.0, 0.0, 15.7], [1.81, 1.04, 17.59], [0.0, 2.09, 18.04], [1.81, 1.04, 19.78], [0.0, 2.09, 20.23], [0.0, 0.0, 22.12], [0.0, 2.09, 24.02], [1.81, 1.04, 24.46], [0.0, 2.08, 26.2], [1.81, 1.04, 26.62], [1.81, 3.12, 28.55], [1.81, 1.04, 30.37], [0.0, 2.08, 30.82], [1.81, 3.11, 43.53], [1.81, 1.02, 42.84], [0.01, 2.07, 41.96], [1.81, 1.02, 40.51], [0.01, 2.07, 39.67], [1.81, 3.11, 38.81], [0.01, 2.07, 37.36], [1.81, 3.11, 36.52], [1.81, 1.03, 35.65], [1.81, 3.11, 34.22], [1.81, 1.03, 33.38], [0.0, 2.07, 32.61]], "relaxed_positions_A": [[1.81, 1.05, 6.87], [0.0, 2.09, 7.41], [0.0, 0.0, 9.29], [-0.0, 2.09, 11.18], [1.81, 1.04, 11.62], [0.0, 2.09, 13.36], [1.81, 1.04, 13.8], [0.0, 0.0, 15.7], [1.81, 1.04, 17.59], [0.0, 2.09, 18.04], [1.81, 1.04, 19.78], [0.0, 2.09, 20.23], [0.0, 0.0, 22.12], [0.0, 2.09, 24.02], [1.81, 1.04, 24.46], [0.0, 2.08, 26.2], [1.81, 1.04, 26.64], [1.81, 3.12, 28.54], [1.81, 1.04, 30.42], [0.0, 2.08, 30.82], [1.83, 3.1, 43.58], [1.83, 1.02, 42.89], [0.03, 2.06, 42.02], [1.84, 1.02, 40.57], [0.03, 2.06, 39.72], [1.84, 3.1, 38.86], [-0.0, 2.08, 37.41], [1.81, 3.12, 36.56], [1.81, 1.03, 35.69], [1.81, 3.12, 34.23], [1.8, 1.04, 33.39], [0.0, 2.08, 32.62]], "largest_force_eV_per_A": 0.01}, "notes_on_the_results": {"warnings": ["The Fermi level has reached r²SCAN's own conduction band, whose carriers hold it back, so the barriers are less sure. The edges are read just behind the relaxed atoms."]}, "run_times": ["structure search with the learned potential PET-MAD and D3 (32 atoms): 62 s on 16 vCPUs (AMD EPYC).", "r²SCAN+rVV10 potentials and edges of a bulk crystal in our DFT code (10 atoms): 8 s on 16 vCPUs (AMD EPYC).", "HSE06 band edges of a bulk crystal in our DFT code (10 atoms): 9 s on 16 vCPUs (AMD EPYC).", "r²SCAN+rVV10 relaxation of a slab in our DFT code, 3 runs (12 to 32 atoms): 41 to 107 s each on 16 vCPUs (Intel Xeon).", "r²SCAN+rVV10 single point of a slab in our DFT code, 3 runs (12 to 32 atoms): 14 to 96 s each on 16 vCPUs (Intel Xeon)."]}